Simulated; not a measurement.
{"property": "nucleation of a metal on a surface: a small cluster, flat against heaped", "metal": "Mg", "atoms": 5, "substrate": "bare InP(110)", "series": ["Mg clusters on bare InP(110), by the number of atoms", "Clusters of 5 atoms on bare InP(110), by the metal", "Clusters of 5 Mg atoms, by the substrate"], "slab": "The slab was cut from the bulk crystal, with 5 atomic layers and a bare, relaxed back. The lowest 2 are held. Its cell has 60 atoms.", "method": "Plane-wave PAW DFT, with a dipole correction, a 2×2 k-mesh shifted off Γ and 0.03 eV of Gaussian smearing, from which the energies are extrapolated to none. r²SCAN+rVV10 (cutoff 450 eV) chose the structures. PBEsol (420 eV) and rev-vdW-DF2 (420 eV) relaxed those again wherever they give a value, with no wider search. All are on r²SCAN+rVV10's lattice. In the DFT code each final energy had a search for lower electronic states with collinear spins, which doesn't try every magnetic order. There is no spin–orbit, zero-point or thermal term, and no vibrations were calculated. The free atom is in each method's lowest state, which needn't be the real atom's.", "search": "The learned potentials PET-MAD-S v1.6.0 and PET-OMat-S v1.0.0 (with D3) and a third one relaxed 470 random, grown and altered starts, and any that split or came within 4.3 Å of its periodic image was dropped. r²SCAN+rVV10 at 450 eV on a 1×1 k-mesh shifted off Γ began to relax 28 of their low structures, and went on with 7, of which 3 had the full settings. A potential also chose some of the relaxations' steps, but every structure here ends on DFT's own forces (at most 0.06 eV/Å, or 0.08 in the other relaxed methods).", "definitions": "A cluster is heaped if an atom sits on top of others, or stands over 1.2 Å above one and clearly further from the slab, so an upright one counts. Any other is called flat, and can be tilted, puckered or even three-dimensional. Either may be a saddle. One under which a bond of the slab has parted counts apart, as reacted. Reactions, alloying and defects weren't searched for. But for their difference, the energies are of the lower of flat and heaped, and a positive binding is a gain.", "known_errors": "This method missed our own marks against measurements. In r²SCAN+rVV10, dimers' binding on metals had a median error of 47% (0.09 eV; always guessing the measured median gives 34%), too strong in 6 of 14, with the right sign in 10 of 11 changes over 0.1 eV. Lone atoms' binding, nearly all on metals, had a median error of 26% (0.53 eV; always guessing the measured median gives 15%), too strong in 21 of 26, with the right sign in 48 of 62 changes over 0.1 eV. Whether the flat cluster of six is the lower gave the observed wetting in 50 of 59 pairs, and wrongly said 'wets' in 9 and 'does not wet' in 0, while guessing that metals alone are wetted gets 50. No nitride, silica or passivated face was among these. A search of twice the effort from another seed, on 25 random pairs of this sort, ended over 0.1 eV lower for 8 of 129 structures and as much higher for 1 (by at most 1.2 eV, or 11% of that one's binding against free atoms). It found 6 forms that the first hadn't, and missed 3. With a denser mesh (and a metal one layer thicker) or a wider sheet, the binding per atom of 12 clusters of four against free atoms moved by at most 0.09 eV (2%). Heaped less flat moved by at most 0.11 eV (10% of its mean size), but for one case whose new search missed the lowest heap, by 2.0 eV.", "doubts": ["Some of these results are doubtful; see the notes after them."], "note": "Its flat form's atoms differ in height by 2.0 Å, so that form isn't a level layer.", "energies_eV": {"heaped less flat, for the whole cluster (positive if flat is lower)": {"r²SCAN+rVV10": 0.86, "PBEsol": 0.77, "rev-vdW-DF2": 0.7}, "binding per atom, against lone adatoms": {"r²SCAN+rVV10": -0.04, "PBEsol": -0.04, "rev-vdW-DF2": -0.09}, "binding of the last atom, against a lone adatom": {"r²SCAN+rVV10": 0.57, "PBEsol": 0.57}, "energy per atom over the bulk metal": {"r²SCAN+rVV10": 0.04, "PBEsol": 0.07, "rev-vdW-DF2": -0.03}, "binding per atom, against free atoms": {"r²SCAN+rVV10": 1.78, "PBEsol": 1.64, "rev-vdW-DF2": 1.4}, "binding against two clusters, of 3 and 2 atoms": {"r²SCAN+rVV10": 0.34, "PBEsol": 0.24, "rev-vdW-DF2": 0.05}}, "agreement_on_the_sign": {"heaped less flat, for the whole cluster (positive if flat is lower)": "all 3 methods agree", "binding per atom, against lone adatoms": "too close to tell, as a value is within 0.04 eV of zero"}, "structures_in_r²SCAN+rVV10": {"surface_cell_ang": [[12.49, 0.0], [0.0, 11.77]], "flat": {"shape": "three-dimensional", "raised_atoms": 0, "distances_between_neighbours_ang": [2.95, 2.95, 3.11, 3.39, 3.54, 3.55], "each_atom's_nearest_in_the_slab_ang": ["P 2.50, P 2.58, P 2.77, In 2.85", "P 2.61", "P 2.51", "In 3.21", "P 2.50, P 2.58, P 2.77, In 2.85"], "heights_over_the_clean_slab's_highest_atom_but_H_ang": [0.15, 2.18, 1.02, 1.8, 0.15], "largest_move_of_a_slab_atom_but_H_ang": 0.88, "bader_charge_e": 5.93, "atoms'_Hirshfeld_moments_muB": [0.0, 0.0, 0.0, 0.0, 0.0], "moment_of_the_cell_muB": 0.0, "highest_filled_and_lowest_empty_level_on_the_mesh_from_the_vacuum_eV": [-4.39, -3.26], "binding_within_the_cluster_lifted_off_and_frozen_eV": 1.39, "binding_of_that_frozen_cluster_to_the_slab_eV": 7.51, "distance_to_its_periodic_image_ang": 5.6, "atoms_from_its_middle_ang": ["Mg 2.16 1.19 -0.91", "Mg 0.00 -0.76 1.12", "Mg 0.00 -3.95 -0.04", "Mg 0.00 2.33 0.74", "Mg -2.16 1.19 -0.91"], "nearest_slab_atoms_ang": ["P -4.04 -0.44 -1.16", "P 4.04 -0.44 -1.16", "P 0.00 -6.19 -1.15", "P 0.00 -0.13 -1.42", "P -2.11 2.53 -3.33", "P 2.11 2.53 -3.33", "In 2.06 4.04 -1.02", "In -2.06 4.04 -1.02", "In 2.03 -2.14 -1.06", "In -2.03 -2.14 -1.05", "In -4.14 0.93 -3.42", "In 4.14 0.93 -3.42"]}, "heaped": {"shape": "three-dimensional", "raised_atoms": 1, "distances_between_neighbours_ang": [2.89, 2.9, 3.09, 3.15, 3.2, 3.45], "each_atom's_nearest_in_the_slab_ang": ["P 2.53", "In 3.64", "P 2.56, P 2.56, In 2.78", "P 2.52", "P 2.50"], "heights_over_the_clean_slab's_highest_atom_but_H_ang": [2.11, 3.4, 0.66, 1.04, 1.38], "largest_move_of_a_slab_atom_but_H_ang": 0.94, "atoms'_Hirshfeld_moments_muB": [0.0, 0.0, 0.0, 0.0, 0.0], "moment_of_the_cell_muB": 0.0, "highest_filled_and_lowest_empty_level_on_the_mesh_from_the_vacuum_eV": [-4.09, -3.27], "binding_within_the_cluster_lifted_off_and_frozen_eV": 1.25, "binding_of_that_frozen_cluster_to_the_slab_eV": 6.79, "distance_to_its_periodic_image_ang": 5.9, "atoms_from_its_middle_ang": ["Mg 1.28 1.28 0.39", "Mg -0.35 -0.73 1.68", "Mg -0.93 3.50 -1.06", "Mg 1.53 -1.61 -0.68", "Mg -1.54 -2.44 -0.33"], "nearest_slab_atoms_ang": ["P -2.91 -3.85 -1.87", "P 1.10 -3.80 -1.85", "P 1.07 2.17 -1.97", "P -2.82 1.96 -1.81", "In -0.93 6.21 -1.67", "In 3.26 0.51 -1.83", "In -0.80 0.24 -1.80", "P -0.91 5.01 -4.03"]}}, "lone_adatom": {"binding_against_the_free_atom_eV": {"r²SCAN+rVV10": 1.82, "PBEsol": 1.68, "rev-vdW-DF2": 1.49}, "in_r²SCAN+rVV10": {"each_atom's_nearest_in_the_slab_ang": ["P 2.67, P 2.67, In 2.77"], "heights_over_the_clean_slab's_highest_atom_but_H_ang": [0.7], "largest_move_of_a_slab_atom_but_H_ang": 0.79, "bader_charge_e": 1.41, "atoms'_Hirshfeld_moments_muB": [0.0], "moment_of_the_cell_muB": 0.0, "highest_filled_and_lowest_empty_level_on_the_mesh_from_the_vacuum_eV": [-4.8, -3.53]}}, "free_atom's_unpaired_electrons": {"r²SCAN+rVV10": 0.0, "PBEsol": 0.0, "rev-vdW-DF2": 0.0, "HSE06+D3(BJ)": 0.0}, "bulk_metal_cohesive_energy_eV": {"r²SCAN+rVV10": 1.82, "PBEsol": 1.72, "rev-vdW-DF2": 1.37}, "clean_slab_in_r²SCAN+rVV10": {"band_edges_from_the_vacuum_on_a_2x2_mesh_through_Gamma_eV": [-5.41, -4.07]}, "other_runs": "Those of the lone adatom, the clean slab and the other references are in this pair's record of two atoms, and each smaller cluster's in its own.", "notes_on_the_results": {"doubts": ["The lone adatom is only metastable. A separate search found one that stretches or opens a bond of the surface, and is more strongly bound by 0.60 eV in r²SCAN+rVV10 (25% of its binding).", "With 5 Mg a learned potential gave a lower structure that came too near its periodic image, such as an endless chain, so a larger cell may hold a lower and longer shape.", "With 4 Mg a reacted structure lies lower in r²SCAN+rVV10, so the intact ones that the energies use are only metastable."]}, "run_times": ["relaxations with a learned potential, and not DFT, 5 runs (65 atoms): 1 to 20 s each on one shared H100.", "search for a cluster's structures on the learned potential PET-MAD-S v1.6.0 (65 atoms): 489 s on 8 vCPUs (AMD EPYC).", "search for a cluster's structures on the learned potential PET-OMat-S v1.0.0 (65 atoms): 319 s on 8 vCPUs (AMD EPYC).", "r²SCAN+rVV10 points of a first look at a cluster, in the DFT code, 10 runs (65 atoms): 11 to 15 s each on one H100.", "r²SCAN+rVV10 points of a first look at a cluster (first steps chosen on PET-MAD-S v1.6.0, corrected to them), in the DFT code, 10 runs (65 atoms): 18 to 22 s each on one H100.", "r²SCAN+rVV10 points of a first look at a cluster (first steps chosen on PET-OMat-S v1.0.0, corrected to them), in the DFT code, 8 runs (65 atoms): 16 to 23 s each on one H100.", "r²SCAN+rVV10 points that relax a cluster, in the DFT code, 3 runs (65 atoms): 8 to 13 s each on one H100.", "r²SCAN+rVV10 points that relax a cluster (first steps chosen on PET-OMat-S v1.0.0, corrected to them), in the DFT code, 2 runs (65 atoms): 22 to 34 s each on one H100.", "r²SCAN+rVV10 points that relax a cluster (first steps chosen on PET-MAD-S v1.6.0, corrected to them), in the DFT code, 2 runs (65 atoms): 25 to 36 s each on one H100.", "r²SCAN+rVV10 points that relax a cluster, with the search for lower states (first steps chosen on PET-OMat-S v1.0.0, corrected to them), in the DFT code (65 atoms): 25 s on one H100.", "r²SCAN+rVV10 points that relax a cluster, with the search for lower states, in the DFT code, 2 runs (65 atoms): 22 to 37 s each on one H100.", "PBEsol points that relax a cluster, with the search for lower states (first steps chosen on PET-OMat-S v1.0.0, corrected to them), in the DFT code (65 atoms): 20 s on one H100.", "rev-vdW-DF2 points that relax a cluster, with the search for lower states (first steps chosen on PET-OMat-S v1.0.0, corrected to them), in the DFT code (65 atoms): 21 s on one H100.", "r²SCAN+rVV10 single points of a cluster lifted off its slab, with the search for lower states, in the DFT code, 2 runs (5 atoms): 12 to 13 s each on one H100.", "PBEsol points that relax a cluster, with the search for lower states, in the DFT code (65 atoms): 15 s on one H100.", "rev-vdW-DF2 points that relax a cluster, with the search for lower states, in the DFT code (65 atoms): 16 s on one H100."]}